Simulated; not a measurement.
{"series": "Adsorption of CoCp(CO)2 on β-Si₃N₄(0001)", "what_changes": "how the surface is ended", "about": "These values are gathered from the members' own records, and the series may have further members that aren't given here. A pair of members is compared in the methods that have both. The methods disagree on it if two put it in opposite orders, each by more than any stated margin, and it's otherwise too close to tell if one is within that margin. Signs are counted likewise. A percentage is null where the mean size is within the margin. Agreement between methods doesn't show that they're right.", "quantities": [{"quantity": "adsorption energy, in eV", "methods_and_checks": ["Plane-wave PAW DFT, with one adsorbate in a periodic slab's cell. A learned potential proposed the poses, r²SCAN+rVV10 relaxed the best, and the other functionals took its lowest structure, which they relaxed again on metals and left as it was elsewhere, so another form may be lower in them. Each value is for the lowest structure found in which the adsorbate stays whole, counted from the clean slab and the free adsorbate, and is negative for binding. A member that reacted in every start, or in effect in its lowest structure, is missing. Reactions weren't searched for and no barrier was calculated, so a member with no remark on a lower product may be only metastable too. Members can also differ in their cell, as each one's coverage shows, and unlike surfaces in their slab's thickness and in how fully they're ended."], "members": [{"member": "bare β-Si₃N₄(0001)", "note": "0.7 per nm²; Co bonded to the surface's Si at 2.19 Å; counted from a metastable form of the clean slab; its class is unchecked against measurements", "r²SCAN+rVV10": -6.39, "rev-vdW-DF2": -5.85, "RPBE-D3": -5.21, "HSE06-D3": -6.7, "ωB97M-V": -6.46}, {"member": "β-Si₃N₄(0001) with 6.0 F and 6.0 NH per nm²", "note": "0.7 per nm²; no bond to the surface; its class is unchecked against measurements", "r²SCAN+rVV10": -0.66, "rev-vdW-DF2": -0.52, "RPBE-D3": -0.55, "HSE06-D3": -0.63, "ωB97M-V": -0.66}, {"member": "β-Si₃N₄(0001) with 6.0 NH₂ and 6.0 NH per nm²", "note": "0.7 per nm²; no bond to the surface; its class is unchecked against measurements", "r²SCAN+rVV10": -0.57, "rev-vdW-DF2": -0.47, "RPBE-D3": -0.58, "HSE06-D3": -0.58, "ωB97M-V": -0.57}, {"member": "β-Si₃N₄(0001) with 6.0 OH and 6.0 NH per nm²", "note": "0.7 per nm²; no bond to the surface; counted from a metastable form of the clean slab; its class is unchecked against measurements", "r²SCAN+rVV10": -0.66, "rev-vdW-DF2": -0.52, "RPBE-D3": -0.59, "HSE06-D3": -0.64, "ωB97M-V": -0.69}], "agreement": {"margin": 0.05, "all methods": {"on_each_member's_sign": {"agree": 4, "disagree": 0}, "on_each_pair's_order": {"agree": 3, "disagree": 0, "too_close_to_tell": 3}}, "rev-vdW-DF2 against r²SCAN+rVV10": {"on_each_member's_sign": {"agree": 4, "disagree": 0}, "on_each_pair's_order": {"agree": 3, "disagree": 0, "too_close_to_tell": 3}, "mean_difference": 0.23, "mean_absolute_difference_as_percent_of_the_mean_size": 11.1, "mean_absolute_difference_in_changes_between_members_as_percent_of_their_mean_size": 7.6}, "RPBE-D3 against r²SCAN+rVV10": {"on_each_member's_sign": {"agree": 4, "disagree": 0}, "on_each_pair's_order": {"agree": 3, "disagree": 0, "too_close_to_tell": 3}, "mean_difference": 0.337, "mean_absolute_difference_as_percent_of_the_mean_size": 16.5, "mean_absolute_difference_in_changes_between_members_as_percent_of_their_mean_size": 20.7}, "HSE06-D3 against r²SCAN+rVV10": {"on_each_member's_sign": {"agree": 4, "disagree": 0}, "on_each_pair's_order": {"agree": 4, "disagree": 0, "too_close_to_tell": 2}, "mean_difference": -0.0675, "mean_absolute_difference_as_percent_of_the_mean_size": 4.5, "mean_absolute_difference_in_changes_between_members_as_percent_of_their_mean_size": 6.0}, "ωB97M-V against r²SCAN+rVV10": {"on_each_member's_sign": {"agree": 4, "disagree": 0}, "on_each_pair's_order": {"agree": 5, "disagree": 0, "too_close_to_tell": 1}, "mean_difference": -0.025, "mean_absolute_difference_as_percent_of_the_mean_size": 1.2, "mean_absolute_difference_in_changes_between_members_as_percent_of_their_mean_size": 1.4}}}]}